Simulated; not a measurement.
{"property": "segregation of a dopant, solute or vacancy to a planar fault", "host": "InN", "host_structure": "wurtzite", "fault": "inversion domain boundary of the type IDB* on (1 0 -1 0)", "guest": "Sc on a site of In, neutral", "series": ["Guests on sites of In at the inversion domain boundary of the type IDB* on (1 0 -1 0) in wurtzite InN"], "definition": "A segregation energy is that of the cell with the guest at a site, less that with it at the reference, 8.2 Å from the fault's middle. A negative one means that the fault binds the guest. The two elements change places across the boundary, and one side is shifted by c/2, so that as built no like atoms bond. The record is for this charge alone, which needn't be the stable one.", "method": "r²SCAN in our DFT code, with plane waves and PAW, in a fixed periodic cell of 288 sites, in which the faults lie 18 Å apart and the guest 10.6 Å from its images. The learned potential PET-MAD, which knows no charge, relaxed 24 starts, with the guest or its neighbours pushed off each site. r²SCAN relaxed every atom, from each ideal site, shaken and without symmetry. The plane waves faded out smoothly about a cutoff of 510 eV, with Gaussian smearing of 0.01 eV, and energies are taken to zero width. The k-mesh was 2×2×1, shifted off Γ. Our DFT code's search for lower electronic states ran on each final structure, and included magnetic ones. HSE06 and PBEsol repeated the main sites as single points on r²SCAN's structures, at 480 and 480 eV. The structures were scaled by 0.998 for PBEsol, which brings the pure host to that functional's own volume. As one of a random few per cent, r²SCAN's single points were repeated in VASP 6.6.1, at 520 eV and from our DFT code's moments. There is no spin–orbit coupling, and no vibration or temperature. Neighbours are listed out to 2.64 Å, or to 1.22 times the nearest one's distance if that is more.", "known_errors": "No segregation energy has been checked against a measurement. Wider or longer cells moved ten guests' energies by 0.003 eV (3%) on average, and at most by 0.019. A search with about three times the starts, and harder shakes, changed one of 32 cases drawn at random by over 0.01 eV: an interstitial H, by 0.08. None of those guests had a lone pair.", "segregation_energy_on_the_site_nearest_the_fault's_middle_eV": {"r2SCAN": -0.047, "HSE06": -0.052, "PBEsol": -0.05, "r2SCAN in VASP": -0.043}, "agreement": "The methods agree on the sign. They span 0.009, or 19% of their mean size.", "lowest_site_near_the_fault": {"height_ang": -2.07, "segregation_energy_eV": {"r2SCAN": -0.056, "HSE06": -0.055, "PBEsol": -0.056, "r2SCAN in VASP": -0.055}}, "sites": [{"height_ang": -1.08, "segregation_energy_eV": {"r2SCAN": -0.047, "HSE06": -0.052, "PBEsol": -0.05, "r2SCAN in VASP": -0.043}, "r2SCAN": {"without_the_guest": {"neighbours_ang": "2 N at 2.145, 1 N at 2.161, 1 N at 2.207", "bader_charge_e": 1.55}, "neighbours_ang": "3 N at 2.102, 1 N at 2.116", "move_off_the_site_ang": 0.03, "bader_charge_e": 1.91, "gap_on_a_mesh_that_misses_the_band_edges_eV": 1.35}}, {"height_ang": -2.07, "segregation_energy_eV": {"r2SCAN": -0.056, "HSE06": -0.055, "PBEsol": -0.056, "r2SCAN in VASP": -0.055}, "r2SCAN": {"without_the_guest": {"neighbours_ang": "2 N at 2.141, 2 N at 2.167", "bader_charge_e": 1.56}, "neighbours_ang": "2 N at 2.089, 1 N at 2.105, 1 N at 2.116", "move_off_the_site_ang": 0.0, "bader_charge_e": 1.92, "gap_on_a_mesh_that_misses_the_band_edges_eV": 1.35}}, {"height_ang": -4.13, "segregation_energy_eV": {"r2SCAN": -0.005}, "r2SCAN": {"without_the_guest": {"neighbours_ang": "2 N at 2.159, 2 N at 2.167", "bader_charge_e": 1.55}, "neighbours_ang": "3 N at 2.105, 1 N at 2.111", "move_off_the_site_ang": 0.01, "bader_charge_e": 1.92, "gap_on_a_mesh_that_misses_the_band_edges_eV": 1.35}}, {"height_ang": -5.15, "segregation_energy_eV": {"r2SCAN": -0.001}, "r2SCAN": {"without_the_guest": {"neighbours_ang": "3 N at 2.161, 1 N at 2.171", "bader_charge_e": 1.55}, "neighbours_ang": "3 N at 2.106, 1 N at 2.110", "move_off_the_site_ang": 0.0, "bader_charge_e": 1.92, "gap_on_a_mesh_that_misses_the_band_edges_eV": 1.35}}, {"height_ang": -7.2, "segregation_energy_eV": {"r2SCAN": 0.0}, "r2SCAN": {"without_the_guest": {"neighbours_ang": "3 N at 2.162, 1 N at 2.170", "bader_charge_e": 1.55}, "neighbours_ang": "4 N at 2.107", "move_off_the_site_ang": 0.0, "bader_charge_e": 1.92, "gap_on_a_mesh_that_misses_the_band_edges_eV": 1.35}}, {"height_ang": -8.22, "role": "the reference", "stands_at_eV": 0.0, "r2SCAN": {"without_the_guest": {"neighbours_ang": "3 N at 2.161, 1 N at 2.171", "bader_charge_e": 1.55}, "neighbours_ang": "4 N at 2.107", "move_off_the_site_ang": 0.01, "bader_charge_e": 1.92, "gap_on_a_mesh_that_misses_the_band_edges_eV": 1.35}}], "relaxation_volume_at_the_reference_from_the_cell's_pressure_r2SCAN_ang3": -2.5, "clean_fault_r2SCAN": {"energy_mJ_per_m2": 209, "expansion_along_the_normal_ang": 0.058, "volume_for_each_site_ang3": 15.64}, "perfect_crystal_r2SCAN": {"space_group": "P6_3mc (186)", "unstrained_cell_to_which_the_indices_refer": {"a_ang": 3.548, "b_ang": 3.548, "c_ang": 5.722, "alpha": 90.0, "beta": 90.0, "gamma": 120.0}, "bulk_modulus_at_fixed_shape_and_sites_GPa": 140, "unstrained_gap_eV": 0.08}, "structures_r2SCAN": {"about": "The atoms are those nearest the guest, in Å from it, with z along the fault's normal.", "cell_ang": [[10.643, 0.0, 0.0], [0.0, 11.444, 0.0], [0.0, 0.0, 36.984]], "at_a_height_of_-1.08_ang": ["Sc 0.000 0.000 0.000", "N 0.000 0.066 2.098", "N -1.735 0.662 -0.988", "N 1.735 0.662 -0.988", "N 0.000 -2.116 -0.044", "In 0.000 -2.155 2.126", "In -1.773 2.833 -0.997", "In 1.773 2.833 -0.997", "In -1.771 -2.852 -1.006", "In 1.771 -2.853 -1.006", "N 0.000 3.524 -0.008", "In -1.772 -0.006 -3.053", "In 1.772 -0.006 -3.053", "In 3.543 0.024 -0.022", "In -3.543 0.024 -0.022", "In -1.771 0.688 3.133", "In 1.771 0.688 3.133"], "at_the_reference": ["Sc 0.000 0.000 0.000", "N 0.000 0.661 -2.000", "N 1.734 0.660 0.998", "N -1.734 0.660 0.998", "N 0.000 -2.109 0.000", "In 1.774 2.837 1.021", "In -1.774 2.837 1.021", "In 0.000 2.838 -2.048", "In 1.763 -2.859 1.015", "In -1.763 -2.859 1.015", "In 0.000 -2.858 -2.036", "In 1.767 -0.006 -3.062", "In -1.767 -0.006 -3.062", "In 1.772 -0.005 3.061", "In -1.772 -0.005 3.062", "N 0.000 3.538 -0.001", "In 3.541 -0.005 0.003", "In -3.541 -0.005 0.003"]}, "run_times": ["r²SCAN relaxation of the perfect crystal, in our DFT code (4 atoms): 14 s on 8 vCPUs (AMD EPYC).", "a search of a boundary's structures on the learned potential PET-MAD (48 atoms): 53 s on 16 vCPUs (AMD EPYC).", "r²SCAN relaxation of a fault, with single points of it and of the perfect crystal, in our DFT code (48 atoms): 321 s on 16 vCPUs (AMD EPYC).", "a search of a guest's sites and forms on the learned potential PET-MAD (288 atoms): 100 s on 16 vCPUs (Intel Xeon).", "r²SCAN runs of the wide cell without a guest, in our DFT code, 2 runs (288 atoms): 142 to 540 s each on 16 vCPUs (Intel Xeon).", "r²SCAN relaxation and single point of a guest at one site, in our DFT code, 4 runs (288 atoms): 636 to 932 s each on 32 vCPUs (AMD EPYC, Intel Xeon).", "r²SCAN relaxation and single point of a guest at one site, in our DFT code, 2 runs (288 atoms): 36 to 37 s each on one H100.", "HSE06 single points on r²SCAN's structures, in our DFT code (288 atoms): 148 s on one H100.", "PBEsol search for the perfect crystal's volume, in our DFT code (4 atoms): 5 s on 8 vCPUs (AMD EPYC).", "PBEsol single points on r²SCAN's structures, in our DFT code, 3 runs (288 atoms): 16 to 17 s each on one H100."]}